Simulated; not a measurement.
{"reaction": "Ti(CH3)Cl3 + H2O2 → Ti(OOH)Cl3 + CH4", "what": "Protolysis in the gas: the OOH of H2O2 takes the place of CH3 on Ti, and that leaves with its H.", "about": "One reaction of two uncharged molecules in the gas. The first is a precursor for atomic layer or chemical vapour deposition, a fragment of one or the product of its earlier exchanges, and the other a co-reactant, etchant, by-product or radical that it may meet. Such reactions run where doses overlap, and are only analogues of those on a surface. The reaction was listed by rule, so the same pair may react faster in another way, and its molecules may never have been made. Each is taken as a monomer, though some, such as BH3 and many of Al's, dimerise. Formulas show which atoms are joined, and no multiple bonds.", "method": {"program": "PySCF 2.15.1, in Gaussian basis sets with density fitting. Elements beyond Kr have scalar-relativistic core potentials, and lighter ones no relativity.", "search": "The learned potential OrbMol-v2 searched each molecule's shapes, conformers and spins. It sought the path from random guesses with the bonds half made, and by drawing the free molecules together, and followed each saddle down on both sides. Isomers of one complex are taken to interconvert freely.", "structures": "The lowest few forms of each molecule and the lowest path's saddles were relaxed in ωB97X-D3(BJ), in def2-TZVP with def2-SVP on C and H. So were that path's intermediates, and the reactants' complex and the deepest one where the potential binds them by over 34 kJ/mol, in one whole spin. That functional also gave the harmonic vibrations (by finite differences), the dipoles, the Mayer bond orders and the Hirshfeld charges, whose free atoms are spherical, spin-restricted Hartree–Fock ones.", "energies": "Single points on those structures in def2-TZVPD, with no counterpoise correction. ωB97M-V is the main method, and each molecule has the spin that is lowest in it. Open shells are unrestricted, and so is a singlet saddle, pair's complex or molecule with a partly filled d shell, where ωB97X-D3(BJ) finds that lower. Those states were tested for stability only in that functional, from which the others start. The d⁰ molecules of Cr, Ru and Os were tested too, unless a doubt says otherwise, but are taken as open shells only where all four functionals prefer that by 8 kJ/mol or more, since exact exchange favours it. Other singlet molecules are restricted and untested. r²SCAN has no exact exchange, and usually puts barriers too low. Spin–orbit coupling is left out, but for the levels of free O, OH and halogen atoms, which are from separate first-order PBE0 runs in our DFT code.", "CCSD(T)": "On restricted Hartree–Fock orbitals with a frozen core, in def2-TZVPP, plus MP2's change on going to def2-QZVPP. It isn't extrapolated to a complete basis. Transition metals' outer s and p shells, and the d shells of Ga to Br and In to I, are correlated in these valence bases with no counterpoise correction, which overbinds their saddles and complexes (by up to 26 kJ/mol, or 39%, in a few tests in MP2).", "thermal_terms": "Ideal gases at 1 bar, of rigid rotors with unscaled harmonic vibrations, each in one conformer. The entropy of modes under about 100 cm⁻¹ is damped by Grimme's formula. All the methods share these terms.", "rates": "Transition-state theory from the free reactants over each saddle, with Eckart's tunnelling. That is in series with their meeting, as hard spheres 5 Å across, and with the products' parting, by detailed balance with such a meeting (or for a single product, with its falling apart at kT/h). They're forward rates, in the limit of high pressure, with any complex in a steady state. An error of 10 kJ/mol changes one eightfold at 300 °C. The shared entropies' error can be tenfold too, and isn't in the spread."}, "known_errors": ["Against measurements on small molecules, ωB97M-V missed three of our five marks. Its reaction enthalpies are off by 7 kJ/mol on average (8%) in 27 cases with no transition metal, which passed, and by 20 (24%) in 14 with one, which missed. Its 16 rates of abstraction are off threefold on average, which passed. Its 12 other rates are off twentyfold, and their changes between like cases by 106%, which missed. The worst are its only two of transition metals: Ti(NMe2)4 with NH3 is ten million times too slow, for no known reason, and Fe(CO)4 with H2, which changes spin, 20,000 times too fast. Its 20 activation energies are off by 7 kJ/mol (42%), which missed. In that order CCSD(T), which lacks that Ti case, is off by 6%, 16%, elevenfold, eightfold and 21%. Four more cases have no calculated rate. Nearly all the rates are of silanes and germanes, and none is of Mo, W, Ru, Rh or Ir, nor of an exchange between centres, a silylation, an addition to an oxo or a transfer of O.", "In 47 random cases with a rate, most of them small, a separate search from other random starts gave one over ten times higher in 1 (2%), by 300,000 times, and over ten times lower in 2.", "DFT refines only the potential's lowest saddle for a stage, unless that fails. "], "molecules": {"Ti(CH3)Cl3": {"spin": "singlet", "reacting_bonds": ["Ti–C 2.01 Å, order 1.20"], "dipole_D": 1.74, "symmetry_number": 3}, "H2O2": {"spin": "singlet", "reacting_bonds": ["H–O 0.97 Å, order 0.98"], "dipole_D": 1.85, "symmetry_number": 2}, "Ti(OOH)Cl3": {"spin": "singlet", "reacting_bonds": ["Ti–O 1.83 Å, order 0.96; summed over that group's 2 donor atoms, 1.34"], "dipole_D": 2.51, "symmetry_number": 1}, "CH4": {"spin": "singlet", "reacting_bonds": ["H–C 1.10 Å, order 1.00"], "dipole_D": 0.0, "symmetry_number": 12}}, "reaction_enthalpy_at_298_K_kJ_mol": {"ωB97M-V": -159.4, "PW6B95-D3(BJ)": -166.5, "PBE0-D3(BJ)": -161.1, "r²SCAN-D4": -184.0, "CCSD(T)": -168.6, "range": "24.6 kJ/mol, 15% of their mean size", "signs": "agree"}, "of_which_zero_point_kJ_mol": 3.6, "reaction_entropy_at_298_K_J_mol_K": -25.8, "ωB97M-V_reaction_free_energy_at_1_bar_kJ_mol": {"100 °C": -149.6, "200 °C": -146.7, "300 °C": -143.7, "400 °C": -140.6}, "paths": [{"whole_spin": "singlet", "tries": 216, "path": "The lowest found. A lower one may exist.", "stages": [{"saddle_between": "the reactants' complex and the products' complex, by descents in DFT", "imaginary_mode_cm-1": "1094i", "enthalpy_over_the_free_reactants_at_298_K_kJ_mol": {"ωB97M-V": 34.6, "PW6B95-D3(BJ)": 26.4, "PBE0-D3(BJ)": 22.5, "r²SCAN-D4": 1.8, "CCSD(T)": 24.5, "range": "32.8 kJ/mol, 149% of their mean size", "signs": "too near zero to tell"}, "of_which_zero_point_kJ_mol": 0.9, "entropy_at_298_K_J_mol_K": -179.2, "parting": ["Ti–C 2.26 Å, order 0.81", "H–O 1.15 Å, order 0.53"], "forming": ["Ti–O 2.13 Å, order 0.40; summed over that group's 2 donor atoms, 0.76", "H–C 1.47 Å, order 0.33"], "other_bonds_between_the_two": ["Ti–H 1.99 Å, order 0.14"], "charge_on_the_first_reactants_atoms_e": -0.13, "structure_Å": "Ti 0.00 0.00 0.00; C -0.79 -1.28 -1.68; H -1.40 -1.85 -0.96; H -0.29 -2.04 -2.31; H -1.46 -0.68 -2.31; Cl 1.28 1.58 0.97; Cl -2.01 0.72 0.46; Cl 0.53 -1.73 1.20; O 0.55 1.15 -1.80; H 1.10 1.87 -1.43; O 1.42 0.02 -1.58; H 0.57 -0.74 -1.75"}], "lowest_complexes_found": [{"what": "the reactants' complex", "enthalpy_over_the_free_reactants_at_298_K_kJ_mol": {"ωB97M-V": -38.8, "PW6B95-D3(BJ)": -36.6, "PBE0-D3(BJ)": -36.4, "r²SCAN-D4": -40.9, "range": "4.5 kJ/mol, 12% of their mean size", "signs": "agree"}, "entropy_at_298_K_J_mol_K": -154.4, "parting": ["Ti–C 2.03 Å, order 1.20", "H–O 0.98 Å, order 0.93"], "forming": ["Ti–O 2.30 Å, order 0.29; summed over that group's 2 donor atoms, 0.32", "H–C 3.54 Å, order 0.00"], "charge_on_the_first_reactants_atoms_e": -0.14}]}], "rates": {"°C": [100, 200, 300, 400], "log10_rate_constant_cm3_per_molecule_and_s": {"ωB97M-V": [-20.3, -19.2, -18.5, -17.9], "PW6B95-D3(BJ)": [-19.1, -18.3, -17.7, -17.3], "PBE0-D3(BJ)": [-18.6, -17.9, -17.4, -17.0], "r²SCAN-D4": [-15.8, -15.7, -15.6, -15.4], "CCSD(T)": [-18.9, -18.1, -17.6, -17.2], "range": [4.5, 3.5, 2.9, 2.5]}, "ωB97M-V_log10_chance_per_collision": [-10.9, -9.9, -9.2, -8.7], "ωB97M-V_limited_at_300_°C_by": "a saddle", "ωB97M-V_tunnelling_factor_at_the_highest_saddle": [2.3, 1.6, 1.4, 1.3]}, "run_times": ["search over shapes, conformers and spins, with the learned potential OrbMol-v2, 4 runs (4 to 8 atoms): 9 to 26 s each on 4 vCPUs (AMD EPYC, Intel Xeon).", "ωB97X-D3(BJ) relaxations and vibrations, and single points in four functionals, in PySCF, 2 runs (7 to 8 atoms): 237 to 263 s each on 8 vCPUs (AMD EPYC).", "ωB97X-D3(BJ) relaxations and vibrations, and single points in four functionals, in PySCF, 2 runs (4 to 5 atoms): 15 to 23 s each on 4 vCPUs (AMD EPYC).", "search for a reaction's path, with the learned potential OrbMol-v2, 2 runs (12 atoms): 185 to 570 s each on 16 vCPUs (AMD EPYC, Intel Xeon).", "ωB97X-D3(BJ) saddle search and vibrations, and single points in four functionals, in PySCF (12 atoms): 1,976 s on 8 vCPUs (AMD EPYC).", "ωB97X-D3(BJ) relaxation of a complex, its vibrations, and single points in four functionals, in PySCF (12 atoms): 935 s on 8 vCPUs (AMD EPYC).", "CCSD(T) in a triple-zeta basis, and MP2 in that and a quadruple-zeta one, in PySCF (12 atoms): 2,846 s on 16 vCPUs (AMD EPYC).", "CCSD(T) in a triple-zeta basis, and MP2 in that and a quadruple-zeta one, in PySCF, 2 runs (7 to 8 atoms): 796 to 1,080 s each on 8 vCPUs (AMD EPYC).", "CCSD(T) in a triple-zeta basis, and MP2 in that and a quadruple-zeta one, in PySCF, 2 runs (4 to 5 atoms): 7 to 10 s each on 4 vCPUs (AMD EPYC)."]}